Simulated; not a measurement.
{"series": "Substitutional S at the 1/2⟨110⟩ edge dislocation in fcc elements", "what_changes": "the host", "about": "These values are gathered from the members' own records, and the series may have further members that aren't given here. A pair of members is compared in the methods that have both. The methods disagree on it if two put it in opposite orders, each by more than any stated margin, and it's otherwise too close to tell if one is within that margin. Signs are counted likewise. A percentage is null where the mean size is within the margin. Agreement between methods doesn't show that they're right.", "quantities": [{"quantity": "the binding energy at the best place found, in eV (positive for attraction)", "methods_and_checks": ["Plane-wave PAW DFT, on periodic arrays of dislocations 1 to 4 nm apart. PBEsol relaxed the structures, or RPBE those of Fe, Co and Ni, and the other methods are single points. This kind of calculation narrowly missed its check against measurements. r²SCAN gave 9 of 13 bindings within a factor of 1.5 (median error 18%), while H in Al, N in Fe, O in Ta and Ag in Al were 36 to 70% too weak. Differences between like cases had 13 of 16 signs right, but a median error of 53%, where 50% was allowed. That covers only the hosts Al, Fe, Ni, Cu, Ag, Ta and W."], "members": [{"member": "Al"}, {"member": "Ni"}, {"member": "Cu"}, {"member": "Rh", "PBEsol": 1.0}, {"member": "Pd"}, {"member": "Ag", "RPBE": 0.17}, {"member": "Ir"}, {"member": "Pt"}, {"member": "Au"}]}]}